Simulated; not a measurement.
{"series": "Ag clusters on bare ZrN(100)", "what_changes": "the number of atoms", "about": "These values are gathered from the members' own records, and the series may have further members that aren't given here. A pair of members is compared in the methods that have both. The methods disagree on it if two put it in opposite orders, each by more than any stated margin, and it's otherwise too close to tell if one is within that margin. Signs are counted likewise. A percentage is null where the mean size is within the margin. Agreement between methods doesn't show that they're right.", "quantities": [{"quantity": "heaped less flat, for the whole cluster (positive if flat is lower), in eV", "methods_and_checks": ["Slab DFT in our DFT code, on the lowest flat and heaped clusters that a search with learned potentials and DFT found. Each semilocal method relaxed those, and any hybrid's or VASP's values are single points. A positive binding is a gain. One that breaks or much stretches a bond of the slab counts as reacted, and is used only where no other was found, or where most clusters react. A cluster is heaped if an atom sits on top of others, or stands over 1.2 Å above one and clearly further from the slab, so an upright one counts. Any other is called flat, and can be tilted, puckered or even three-dimensional. Either may be a saddle. This method missed our own marks against measurements. In r²SCAN+rVV10, dimers' binding on metals had a median error of 47% (0.09 eV; always guessing the measured median gives 34%), too strong in 6 of 14, with the right sign in 10 of 11 changes over 0.1 eV. Lone atoms' binding, nearly all on metals, had a median error of 26% (0.53 eV; always guessing the measured median gives 15%), too strong in 21 of 26, with the right sign in 48 of 62 changes over 0.1 eV. Whether the flat cluster of six is the lower gave the observed wetting in 50 of 59 pairs, and wrongly said 'wets' in 9 and 'does not wet' in 0, while guessing that metals alone are wetted gets 50. No nitride, silica or passivated face was among these. The search can miss a form's lowest cluster, and the slab, its mesh or a sheet's cell can be too small. A search of twice the effort from another seed, on 25 random pairs whose surface mostly stays intact, ended over 0.1 eV lower for 8 of 129 structures and as much higher for 1 (by at most 1.2 eV, or 11% of that one's binding against free atoms). It found 6 forms that the first hadn't, and missed 3. With a denser mesh (and a metal one layer thicker) or a wider sheet, the binding per atom of 12 clusters of four against free atoms moved by at most 0.09 eV (2%). Heaped less flat moved by at most 0.11 eV (10% of its mean size), but for one case whose new search missed the lowest heap, by 2.0 eV."], "members": [{"member": "2 atoms", "note": "Its own record lists doubts.", "r²SCAN+rVV10": 0.86, "RPBE": 0.52, "PBEsol": 0.52}, {"member": "5 atoms", "note": "Its own record lists doubts.", "r²SCAN+rVV10": 0.54, "RPBE": 0.74, "PBEsol": 0.22}, {"member": "6 atoms", "note": "Its own record lists doubts.", "r²SCAN+rVV10": 0.44, "PBEsol": 0.29}], "agreement": {"margin": 0.05, "all methods": {"on_each_member's_sign": {"agree": 3, "disagree": 0}, "on_each_pair's_order": {"agree": 1, "disagree": 2}}, "PBEsol against r²SCAN+rVV10": {"on_each_member's_sign": {"agree": 3, "disagree": 0}, "on_each_pair's_order": {"agree": 2, "disagree": 1}, "mean_difference": -0.27, "mean_absolute_difference_as_percent_of_the_mean_size": 44.0, "mean_absolute_difference_in_changes_between_members_as_percent_of_their_mean_size": 45.2}, "RPBE against r²SCAN+rVV10": {"on_each_member's_sign": {"agree": 2, "disagree": 0}, "on_each_pair's_order": {"agree": 0, "disagree": 1}, "mean_difference": -0.07, "mean_absolute_difference_as_percent_of_the_mean_size": 38.6, "mean_absolute_difference_in_changes_between_members_as_percent_of_their_mean_size": 168.8}}}, {"quantity": "binding of the last atom, against a lone adatom, in eV", "methods_and_checks": ["Slab DFT in our DFT code, on the lowest flat and heaped clusters that a search with learned potentials and DFT found. Each semilocal method relaxed those, and any hybrid's or VASP's values are single points. A positive binding is a gain. One that breaks or much stretches a bond of the slab counts as reacted, and is used only where no other was found, or where most clusters react. A cluster is heaped if an atom sits on top of others, or stands over 1.2 Å above one and clearly further from the slab, so an upright one counts. Any other is called flat, and can be tilted, puckered or even three-dimensional. Either may be a saddle. This method missed our own marks against measurements. In r²SCAN+rVV10, dimers' binding on metals had a median error of 47% (0.09 eV; always guessing the measured median gives 34%), too strong in 6 of 14, with the right sign in 10 of 11 changes over 0.1 eV. Lone atoms' binding, nearly all on metals, had a median error of 26% (0.53 eV; always guessing the measured median gives 15%), too strong in 21 of 26, with the right sign in 48 of 62 changes over 0.1 eV. Whether the flat cluster of six is the lower gave the observed wetting in 50 of 59 pairs, and wrongly said 'wets' in 9 and 'does not wet' in 0, while guessing that metals alone are wetted gets 50. No nitride, silica or passivated face was among these. The search can miss a form's lowest cluster, and the slab, its mesh or a sheet's cell can be too small. A search of twice the effort from another seed, on 25 random pairs whose surface mostly stays intact, ended over 0.1 eV lower for 8 of 129 structures and as much higher for 1 (by at most 1.2 eV, or 11% of that one's binding against free atoms). It found 6 forms that the first hadn't, and missed 3. With a denser mesh (and a metal one layer thicker) or a wider sheet, the binding per atom of 12 clusters of four against free atoms moved by at most 0.09 eV (2%). Heaped less flat moved by at most 0.11 eV (10% of its mean size), but for one case whose new search missed the lowest heap, by 2.0 eV."], "members": [{"member": "2 atoms", "note": "Its own record lists doubts.", "r²SCAN+rVV10": 0.18, "RPBE": -0.04, "PBEsol": 0.18}, {"member": "3 atoms", "note": "Its own record lists doubts.", "r²SCAN+rVV10": 0.43, "RPBE": 0.06, "PBEsol": 0.44}, {"member": "4 atoms", "note": "Its own record lists doubts.", "r²SCAN+rVV10": 0.67, "RPBE": 0.44, "PBEsol": 0.88}, {"member": "5 atoms", "note": "Its own record lists doubts.", "r²SCAN+rVV10": 0.46, "RPBE": 0.19, "PBEsol": 0.44}, {"member": "6 atoms", "note": "Its own record lists doubts.", "r²SCAN+rVV10": 0.67, "RPBE": 0.34, "PBEsol": 0.8}], "agreement": {"margin": 0.05, "all methods": {"on_each_member's_sign": {"agree": 4, "disagree": 0, "too_close_to_tell": 1}, "on_each_pair's_order": {"agree": 8, "disagree": 0, "too_close_to_tell": 2}}, "RPBE against r²SCAN+rVV10": {"on_each_member's_sign": {"agree": 4, "disagree": 0, "too_close_to_tell": 1}, "on_each_pair's_order": {"agree": 8, "disagree": 0, "too_close_to_tell": 2}, "mean_difference": -0.284, "mean_absolute_difference_as_percent_of_the_mean_size": 58.9, "mean_absolute_difference_in_changes_between_members_as_percent_of_their_mean_size": 32.8}, "PBEsol against r²SCAN+rVV10": {"on_each_member's_sign": {"agree": 5, "disagree": 0}, "on_each_pair's_order": {"agree": 8, "disagree": 0, "too_close_to_tell": 2}, "mean_difference": 0.066, "mean_absolute_difference_as_percent_of_the_mean_size": 15.4, "mean_absolute_difference_in_changes_between_members_as_percent_of_their_mean_size": 48.4}}}, {"quantity": "energy per atom over the bulk metal, in eV", "methods_and_checks": ["Slab DFT in our DFT code, on the lowest flat and heaped clusters that a search with learned potentials and DFT found. Each semilocal method relaxed those, and any hybrid's or VASP's values are single points. A positive binding is a gain. One that breaks or much stretches a bond of the slab counts as reacted, and is used only where no other was found, or where most clusters react. A cluster is heaped if an atom sits on top of others, or stands over 1.2 Å above one and clearly further from the slab, so an upright one counts. Any other is called flat, and can be tilted, puckered or even three-dimensional. Either may be a saddle. This method missed our own marks against measurements. In r²SCAN+rVV10, dimers' binding on metals had a median error of 47% (0.09 eV; always guessing the measured median gives 34%), too strong in 6 of 14, with the right sign in 10 of 11 changes over 0.1 eV. Lone atoms' binding, nearly all on metals, had a median error of 26% (0.53 eV; always guessing the measured median gives 15%), too strong in 21 of 26, with the right sign in 48 of 62 changes over 0.1 eV. Whether the flat cluster of six is the lower gave the observed wetting in 50 of 59 pairs, and wrongly said 'wets' in 9 and 'does not wet' in 0, while guessing that metals alone are wetted gets 50. No nitride, silica or passivated face was among these. The search can miss a form's lowest cluster, and the slab, its mesh or a sheet's cell can be too small. A search of twice the effort from another seed, on 25 random pairs whose surface mostly stays intact, ended over 0.1 eV lower for 8 of 129 structures and as much higher for 1 (by at most 1.2 eV, or 11% of that one's binding against free atoms). It found 6 forms that the first hadn't, and missed 3. With a denser mesh (and a metal one layer thicker) or a wider sheet, the binding per atom of 12 clusters of four against free atoms moved by at most 0.09 eV (2%). Heaped less flat moved by at most 0.11 eV (10% of its mean size), but for one case whose new search missed the lowest heap, by 2.0 eV."], "members": [{"member": "2 atoms", "note": "Its own record lists doubts.", "r²SCAN+rVV10": 0.96, "RPBE": 0.57, "PBEsol": 1.05}, {"member": "3 atoms", "note": "Its own record lists doubts.", "r²SCAN+rVV10": 0.85, "RPBE": 0.54, "PBEsol": 0.94}, {"member": "4 atoms", "note": "Its own record lists doubts.", "r²SCAN+rVV10": 0.73, "RPBE": 0.44, "PBEsol": 0.77}, {"member": "5 atoms", "note": "Its own record lists doubts.", "r²SCAN+rVV10": 0.7, "RPBE": 0.42, "PBEsol": 0.76}, {"member": "6 atoms", "note": "Its own record lists doubts.", "r²SCAN+rVV10": 0.65, "RPBE": 0.38, "PBEsol": 0.69}], "agreement": {"margin": 0.04, "all methods": {"on_each_member's_sign": {"agree": 5, "disagree": 0}, "on_each_pair's_order": {"agree": 7, "disagree": 0, "too_close_to_tell": 3}}, "RPBE against r²SCAN+rVV10": {"on_each_member's_sign": {"agree": 5, "disagree": 0}, "on_each_pair's_order": {"agree": 7, "disagree": 0, "too_close_to_tell": 3}, "mean_difference": -0.308, "mean_absolute_difference_as_percent_of_the_mean_size": 39.6, "mean_absolute_difference_in_changes_between_members_as_percent_of_their_mean_size": 35.1}, "PBEsol against r²SCAN+rVV10": {"on_each_member's_sign": {"agree": 5, "disagree": 0}, "on_each_pair's_order": {"agree": 9, "disagree": 0, "too_close_to_tell": 1}, "mean_difference": 0.064, "mean_absolute_difference_as_percent_of_the_mean_size": 8.2, "mean_absolute_difference_in_changes_between_members_as_percent_of_their_mean_size": 19.5}}}]}